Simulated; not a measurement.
{"series": "Pairs of C on a site of O with a defect on a site of Ga in β-Ga2O3, at the charge -1", "what_changes": "the partner", "about": "These values are gathered from the members' own records, and the series may have further members that aren't given here. A pair of members is compared in the methods that have both. The methods disagree on it if two put it in opposite orders, each by more than any stated margin, and it's otherwise too close to tell if one is within that margin. Signs are counted likewise. A percentage is null where the mean size is within the margin. Agreement between methods doesn't show that they're right.", "quantities": [{"quantity": "the relaxation volume with the Fermi level tied to the valence band's edge, in Å³", "methods_and_checks": ["Plane-wave PAW DFT, from supercells' stresses, with each method on its own lattice. Against measurements, and as a share of their mean size, HSE06 missed the volumes of 12 dopants in Si, Ge, GaAs and diamond by 20% on average, the pressure shifts of 16 levels in Si, Ge, GaAs and InP by 19%, and the traceless dipoles of 6 defects in Si and diamond by 26%, with every clear sign right. Most of those levels' shifts are largely the band's own. No other host was checked, and so no oxide or nitride."], "members": [{"member": "Be on a site of Ga", "note": "In the search this pair lay above its separated parts at every Fermi level, so it isn't bound, and would last only while they can't move.", "HSE06": -1.0, "DD-r²SCAN": -0.7, "r²SCAN": -0.7}, {"member": "Fe on a site of Ga", "HSE06": 7.1, "DD-r²SCAN": 7.1, "r²SCAN": 7.1}, {"member": "Ge on a site of Ga", "HSE06": 8.0, "DD-r²SCAN": 7.7, "r²SCAN": 8.0}, {"member": "Hf on a site of Ga", "HSE06": 17.5, "DD-r²SCAN": 17.4, "r²SCAN": 17.3}, {"member": "Mg on a site of Ga", "note": "In the search this pair lay above its separated parts at every Fermi level, so it isn't bound, and would last only while they can't move.", "HSE06": 8.9, "DD-r²SCAN": 8.8, "r²SCAN": 9.1}, {"member": "Si on a site of Ga", "HSE06": 3.7, "DD-r²SCAN": 3.6, "r²SCAN": 3.8}, {"member": "Sn on a site of Ga", "HSE06": 16.4, "DD-r²SCAN": 16.1, "r²SCAN": 16.6}, {"member": "Ti on a site of Ga", "HSE06": 9.5, "DD-r²SCAN": 9.5, "r²SCAN": 9.7}, {"member": "Zn on a site of Ga", "note": "In the search this pair lay above its separated parts at every Fermi level, so it isn't bound, and would last only while they can't move.", "HSE06": 9.1, "DD-r²SCAN": 8.9, "r²SCAN": 9.0}, {"member": "Zr on a site of Ga", "HSE06": 17.7, "DD-r²SCAN": 17.7, "r²SCAN": 17.8}], "agreement": {"margin": 0.7, "all methods": {"on_each_member's_sign": {"agree": 9, "disagree": 0, "too_close_to_tell": 1}, "on_each_pair's_order": {"agree": 39, "disagree": 0, "too_close_to_tell": 6}}, "DD-r²SCAN against HSE06": {"on_each_member's_sign": {"agree": 9, "disagree": 0, "too_close_to_tell": 1}, "on_each_pair's_order": {"agree": 40, "disagree": 0, "too_close_to_tell": 5}, "mean_difference": -0.08, "mean_absolute_difference_as_percent_of_the_mean_size": 1.4, "mean_absolute_difference_in_changes_between_members_as_percent_of_their_mean_size": 2.8}, "r²SCAN against HSE06": {"on_each_member's_sign": {"agree": 9, "disagree": 0, "too_close_to_tell": 1}, "on_each_pair's_order": {"agree": 40, "disagree": 0, "too_close_to_tell": 5}, "mean_difference": 0.08, "mean_absolute_difference_as_percent_of_the_mean_size": 1.4, "mean_absolute_difference_in_changes_between_members_as_percent_of_their_mean_size": 2.6}}}]}